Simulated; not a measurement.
{"property": "ideal shear strength", "host": "Ti2AlC", "host_structure": "MAX-phase", "load": "shear on (0 0 0 1) along [2 -1 -1 0]", "series": ["Ideal strengths of MAX-phase Ti2AlC", "The ideal strength of MAX-phase crystals in shear on (0 0 0 1) along [2 -1 -1 0]"], "definition": "The crystal's (0 0 0 1) planes, whose normal is z, are sheared evenly towards [2 -1 -1 0], which is x, with its atoms and the other five stresses relaxed. The ideal strength is the first peak of the true stress against the engineering strain, along a path that keeps the cell's periodicity and the symmetry that the load leaves. It is an upper bound for a crystal with no defects, and real ones usually fail far below it.", "method": "r²SCAN, PBEsol and RPBE each relaxed the crystal and followed its own path, in VASP 6.6.1 (a patched build), in a cell of 8 atoms with 1,024 k-points and Methfessel–Paxton smearing of 0.2 eV. All values are from plane waves to 600 eV and the PAW datasets Ti_sv_GW, Al and C_GW_new. Stresses were corrected for the basis's Pulay stress. An optimiser of ours relaxed whatever the load's symmetry leaves free, until what was left should change the stress by about 1% or 0.02 GPa, though a point, even the peak, can be some 6% high where the crystal is about to give way. The highest point was then nudged, within that symmetry, and relaxed again more tightly. A fall of under 2% or 0.12 GPa isn't counted as a peak. The peak is the highest calculated point, so its strain can be off by half a step, and its stress can be about 2% low. The runs had no spin, and at the highest stress a start from parallel moments found no lower state. r²SCAN's path was tested near its highest stress, and further back if it was unstable there. The test took the phonons by finite displacements (Phonopy), at the 3 wavevectors of a supercell of 24 atoms with 128 k-points, and long waves in every direction from the elastic constants under that stress. It misses instabilities at other wavevectors, and any that has healed by that strain. Wavevectors are in the conventional cell's reciprocal vectors. There is no spin–orbit coupling, zero-point motion or temperature.", "known_errors": "On the cases calculated so far, the main method missed its check against published measurements, most of them taken from abstracts or at second hand: a crystal's lowest limit in shear differed from the stress at an indenter's first pop-in by 38% (1.9 GPa) at the median of 22 crystals, and was the higher in 12, and the order was right in 83% of the pairs whose measurements differ by over 30%. In a sample of cases, a finer k-mesh with less smearing moved most peaks by under 1%, but several metals' by up to 7%. Where a curve pauses, the mesh can also decide whether that pause counts as the first peak, and so change the value severalfold. Single points in a second code, our DFT code, on the same structures gave most peak stresses within 2%, and all over 1 GPa within 6%. A metal's first slope is less certain than its peak. ", "peak_stress_GPa": {"r2SCAN": 11.3, "PBEsol": 10.8, "RPBE": 9.87}, "agreement": "The methods span 1.43 GPa, or 13% of their mean size.", "strain_at_the_peak_percent": {"r2SCAN": 14.0, "PBEsol": 14.0, "RPBE": 14.0}, "how_the_path_ends": {"r2SCAN, PBEsol and RPBE": "The stress passes through a smooth peak."}, "earlier_instability": "In r²SCAN no tested phonon or long wave is clearly unstable at a strain of 12.2%, where the stress is 97% of its highest.", "peak_stress_over_modulus_under_this_load_r2SCAN": 0.095, "unstrained_crystal": {"space_group": "P6_3/mmc (194)", "conventional_cell_to_which_the_indices_refer": {"r2SCAN": {"a_ang": 3.055, "c_ang": 13.712, "gamma": 120.0}, "PBEsol": {"a_ang": 3.038, "c_ang": 13.639, "gamma": 120.0}, "RPBE": {"a_ang": 3.085, "c_ang": 13.837, "gamma": 120.0}}, "modulus_under_this_load_from_the_elastic_constants_r2SCAN_GPa": 119, "the_same_from_a_parabola_through_the_path's_first_three_points_r2SCAN_GPa": 120, "structure_r2SCAN": {"cell_ang": [[3.055, 0.0, 0.0], [-1.527, 2.645, 0.0], [0.0, 0.0, 13.712]], "atoms_ang": ["Ti 0.000 1.764 8.001", "Ti 1.527 0.882 1.145", "Ti 1.527 0.882 5.711", "Ti 0.000 1.764 12.567", "Al 0.000 1.764 3.428", "Al 1.527 0.882 10.284", "C 0.000 0.000 0.000", "C 0.000 0.000 6.856"]}}, "path_r2SCAN": {"columns": ["strain_percent", "stress_GPa", "energy_meV_per_atom", "volume_change_percent", "strain_along_z_percent", "the_Ti–Al_bond_that_stretches_most_ang"], "rows": ["0.0 | 0.0 | 0.0 | 0.0 | 0.0 | 2.885", "1.4 | 1.66 | 1.0 | 0.0 | 0.0 | 2.908", "3.5 | 4.08 | 6.3 | 0.1 | 0.1 | 2.948", "7.0 | 7.63 | 24.2 | 0.4 | 0.5 | 3.025", "10.5 | 10.2 | 51.6 | 0.8 | 0.9 | 3.117", "12.2 | 11.0 | 67.7 | 1.1 | 1.2 | 3.169", "14.0 | 11.3 | 84.8 | 1.4 | 1.5 | 3.223", "15.8 | 11.2 | 102.0 | 1.7 | 1.8 | 3.28", "17.5 | 10.5 | 118.7 | 1.9 | 2.1 | 3.341"]}, "tests_of_stability_r2SCAN": {"columns": ["strain_percent", "lowest_phonon", "stiffness_of_the_softest_long_wave_GPa"], "rows": ["12.2 | 1.42 THz at Γ | 32.2"]}, "path_PBEsol_strain_percent_and_stress_GPa": "0.0 0.0; 1.4 1.62; 3.5 3.97; 7.0 7.39; 10.5 9.82; 12.2 10.5; 14.0 10.8; 15.8 10.5; 17.5 9.69", "path_RPBE_strain_percent_and_stress_GPa": "0.0 0.0; 1.4 1.48; 3.5 3.61; 7.0 6.74; 10.5 8.95; 12.2 9.6; 14.0 9.87; 15.8 9.71; 17.5 9.03", "at_the_highest_stress_r2SCAN": {"space_group": "C2/c (15)", "stresses_xx_yy_zz_yz_xz_xy_GPa_tension_positive": [0.0, -0.02, -0.01, 0.0, 11.3, 0.0], "bonds_in_the_cell_with_their_lengths_unstrained_and_here_ang": ["4 Ti–Al: 2.88 to 3.22", "4 Ti–C: 2.10 to 2.13", "4 Ti–C: 2.10 to 2.11", "4 Al–Al: 3.05 to 3.06", "2 Al–Al: 3.05 to 3.04", "4 Ti–Al: 2.88 to 2.87", "4 Ti–C: 2.10 to 2.07", "4 Ti–Al: 2.88 to 2.78"], "structure": {"cell_ang": [[3.039, 0.0, 0.0], [-1.519, 2.656, 0.0], [1.92, 0.0, 13.921]], "atoms_ang": ["Ti 1.000 1.772 8.104", "Ti 1.559 0.884 1.143", "Ti 2.439 0.884 5.817", "Ti 1.880 1.772 12.778", "Al 0.480 1.928 3.480", "Al 2.959 0.728 10.441", "C 0.000 0.000 0.000", "C 0.960 0.000 6.961"]}}, "run_times": ["r²SCAN relaxation of the crystal, in VASP (8 atoms): 988 s on 32 vCPUs (AMD EPYC).", "r²SCAN relaxations along the path, in VASP, 2 runs (8 atoms): 1,427 to 1,632 s each on 32 vCPUs (AMD EPYC).", "r²SCAN single point at the peak, and a trial of moments, in VASP (8 atoms): 650 s on 32 vCPUs (AMD EPYC).", "r²SCAN phonons and stiffness of the unstrained crystal, in VASP (32 atoms): 6,806 s on 32 vCPUs (AMD EPYC).", "r²SCAN phonons and stiffness of the strained crystal, in VASP (24 atoms): 12,678 s on 32 vCPUs (AMD EPYC).", "PBEsol relaxation of the crystal, in VASP (8 atoms): 136 s on 32 vCPUs (AMD EPYC).", "PBEsol relaxations along the path, in VASP (8 atoms): 1,217 s on 32 vCPUs (AMD EPYC).", "RPBE relaxation of the crystal, in VASP (8 atoms): 148 s on 32 vCPUs (Intel Xeon).", "RPBE relaxations along the path, in VASP, 2 runs (8 atoms): 294 to 1,269 s each on 32 vCPUs (AMD EPYC)."]}